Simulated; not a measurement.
{"property": "migration barrier, by several methods", "host": "KH", "host_structure": "rock-salt", "defect": "vacancy of K", "charge": -1, "unpaired_electrons": 0, "definition": "One hop of an atom of K into the fully charged vacancy, over the shortest distance between two sites of that element (in r²SCAN's perfect crystal, 4.00 Å), counted from the lower of its two ends. It had one elastic band, and no other path or form was sought, so it needn't be the barrier to long-range diffusion. That charge needn't be the stable one.", "in_every_method": "The structures are r²SCAN's, in fixed supercells on the host's r²SCAN lattice, and the other methods' values are at those. A method shares the doubts of those that it builds on. There is no zero-point, thermal or spin–orbit term, and the two functionals have no added dispersion term. The supercells have no spin polarisation. A charged cell has a uniform background, and no correction, which would nearly cancel in a barrier.", "check_against_measurements": "The measured barriers were in cubic halides, LiH, MgO and SrTiO₃, and all but one were under 1 eV, so they say little of other oxides, nitrides or higher charges, whose errors may be several times as large.", "methods": [{"method": "r²SCAN", "program": "dft", "how": "Plane-wave PAW DFT at 520 eV, in 216 sites. The structures were relaxed with Γ alone, and the value is from single points with one mean-value k-point.", "known_error": "It missed 18 measured barriers of vacancies in simple salts and oxides by 0.10 eV on average (at worst 0.34 too low).", "barrier_eV": 0.46, "energies_of_the_band's_images_as_relaxed_eV": [0.0, 0.1, 0.41, 0.46, 0.41, 0.1, 0.0]}, {"method": "HSE06", "program": "dft", "how": "r²SCAN's value, plus the change from r²SCAN to HSE06 in self-consistent single points, in 64 sites at 520 eV with one mean-value k-point.", "known_error": "It missed 18 measured barriers of vacancies in simple salts and oxides by 0.12 eV on average (at worst 0.38 too low).", "barrier_eV": 0.46}, {"method": "RPA+ on r²SCAN's orbitals", "program": "dft", "how": "r²SCAN's value, plus the change from r²SCAN to exact exchange with random-phase correlation and a local short-range correction, evaluated once on r²SCAN's orbitals. That is for the whole cell of 64 sites at 500 eV, without the cores' correlation, at the one k-point (½, ½, 0).", "known_error": "It missed 18 measured barriers of vacancies in simple salts and oxides by 0.09 eV on average (at worst 0.33 too low). Another k-point moved its change by up to 0.24 eV in a test with a small gap, and by 0.03 or less in four others.", "barrier_eV": 0.5, "each_run_with_its_scf": ["3.3 minutes on 32 vCPUs, with 9 GiB", "3.5 minutes on 32 vCPUs, with 10 GiB"]}, {"method": "RPA+ on HSE06's orbitals", "program": "dft", "how": "HSE06's value, plus the change from HSE06 to exact exchange with random-phase correlation and a local short-range correction, evaluated once on HSE06's orbitals. That is for the whole cell of 64 sites at 500 eV, without the cores' correlation, at the one k-point (½, ½, 0).", "known_error": "It missed 18 measured barriers of vacancies in simple salts and oxides by 0.09 eV on average (at worst 0.34 too low). Other k-points moved its change by up to 0.05 eV in five hops in Si and Ge.", "barrier_eV": 0.5, "each_run_with_its_scf": ["5.2 minutes on 32 vCPUs, with 10 GiB", "5.5 minutes on 32 vCPUs, with 10 GiB"]}, {"method": "CCSD(T) embedded in RPA+", "program": "dft", "how": "The value in RPA+ on HSE06's orbitals, plus the change when coupled cluster with singles, doubles and perturbative triples replaces it for 56 electrons on and around 5 K and 8 H, in the same cell and at the same k-point. It keeps about 8 to 11 virtual natural orbitals for each occupied one, with an MP2 correction for more. The rest of the crystal stays in RPA+.", "known_error": "It missed 18 measured barriers of vacancies in simple salts and oxides by 0.09 eV on average (at worst 0.34 too low). A larger region or more virtual orbitals moved it by up to 0.03 eV in five simple closed-shell hops.", "barrier_eV": 0.51, "each_run_with_its_scf_and_rpa": ["22.1 minutes on 32 vCPUs, with 31 GiB", "21.7 minutes on 32 vCPUs, with 31 GiB"]}], "warnings_in_those_runs": {"correlation_precision": "With these settings, the correlated method runs partly below double precision."}, "structures": {"about": "r²SCAN's places in the smaller cell, in Å, of the atoms near the change, at the minimum and then at the saddle, where like atoms are paired by nearness. A star marks CCSD(T)'s region.", "unit_cell_ang": [[5.659, 0.0, 0.0], [0.0, 5.659, 0.0], [0.0, 0.0, 5.659]], "supercell_ang": [[11.317, 0.0, 0.0], [0.0, 11.317, 0.0], [0.0, 0.0, 11.317]], "atoms": ["K* 0.00 0.00 0.00 → -1.34 0.07 1.34", "H* 0.29 0.00 2.75 → 0.40 0.00 3.07", "H* -2.75 0.00 -0.29 → -3.07 0.00 -0.40", "H* 0.08 -2.83 -0.08 → -0.04 -2.86 0.04", "H* 0.08 2.83 -0.08 → -0.05 2.83 0.05", "H* 2.91 0.00 -0.10 → 3.04 0.00 -0.07", "H* 0.10 0.00 -2.91 → 0.07 0.00 -3.04", "H* -2.75 3.04 2.75 → -2.62 2.83 2.62", "H* -2.75 -3.04 2.75 → -2.63 -2.86 2.63", "K* 0.00 2.75 2.75 → 0.17 2.87 2.84", "K* -2.75 2.75 0.00 → -2.85 2.87 -0.17", "K* 0.00 -2.75 2.75 → 0.16 -2.85 2.83", "K* -2.75 -2.75 0.00 → -2.83 -2.85 -0.16"]}, "run_times": ["r²SCAN relaxation of the crystal, in the DFT code (8 atoms): 14 s on 16 vCPUs (AMD EPYC).", "r²SCAN relaxation, in the DFT code, 4 runs (63 to 215 atoms): 13 to 50 s each on 16 vCPUs (AMD EPYC).", "r²SCAN elastic band, in the DFT code, 2 runs (63 to 215 atoms): 29 to 100 s each on 32 vCPUs (AMD EPYC).", "r²SCAN single point, in the DFT code, 4 runs (63 to 215 atoms): 10 to 49 s each on 16 vCPUs (AMD EPYC).", "HSE06 single point, in the DFT code, 2 runs (63 atoms): 30 to 32 s each on 16 vCPUs (AMD EPYC).", "RPA+ single point on r²SCAN's orbitals, in the DFT code, 2 runs (63 atoms): 200 to 209 s each on 32 vCPUs (AMD EPYC).", "RPA+ single point on HSE06's orbitals, in the DFT code, 2 runs (63 atoms): 311 to 332 s each on 32 vCPUs (AMD EPYC).", "CCSD(T) within RPA+ single point on HSE06's orbitals, in the DFT code, 2 runs (63 atoms): 1,303 to 1,330 s each on 32 vCPUs (AMD EPYC)."]}